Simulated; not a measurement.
{"material": "I4/mcm Hf₂Ge(112) on Pm-3m LaAlO₃(110)", "family": "metals on semiconductors and insulators", "design": {"substrate": "LaAlO3 Pm-3m", "film": "Hf2Ge", "fit": 1}, "method": "One abrupt interface between two stoichiometric slabs in vacuum, at 0 K, with the film strained to the substrate. Indices are on the axes of each space group's standard setting. Each crystal was relaxed beforehand in r²SCAN+rVV10 in VASP. The learned potential PET-MAD ranked its faces and endings, and with D3 chose the arrangement, and but for magnetic metals and some other magnets set the film's thinning and inner displacements and each slab's far face, which DFT holds as they are. r²SCAN+rVV10 in our DFT code (PAW, 480 eV, dipole correction) relaxed up to 6 Å on each side of the interface, and the same atoms of each slab alone, for up to three pairs of endings. The values are those of the pair with the highest work of separation less the cost of its two cuts, which is the potential's less what the bare slabs gain in DFT. Band edges are those of the unstrained bulk crystals in HSE06, plus any spin–orbit shift from r²SCAN in VASP, lined up by the atoms' potentials in each slab's middle, and followed to the interface along any field there.", "check_against_measurements": {"summary": "The barriers were compared with published measurements on 249 pairs, whatever face was measured and with a pair's two barriers related by its measured gap, and were 0.45 eV off for electrons and 0.53 for holes (root mean square), with the largest misses on wide gaps. Their differences between two substrates under one metal beat predicting none, though for electrons only narrowly without the gaps of over 5 eV, but those between two metals on one substrate didn't: they were 0.44 eV off against 0.38, though 70% of those measured at 0.2 eV or more had the right sign. The works were compared with those of 62 pairs, mostly from liquid drops on ceramics or glass and then raised by 28% (the median by which the solid metals' calculated surface energies exceed their liquids' measured surface tensions), and were 0.76 J/m² too high on average, most of all on nitrides, SiC and diamond, and their differences were worse than predicting none (1.04 against 0.54 J/m²). The dipole is unchecked. Where two metals' barriers were calculated to differ by 0.65 eV or more, the measured difference was typically a third of that, so a ranking of metals is the calculation's, and may not hold in real contacts. The 25 electron barriers that were calculated at 0.6 eV or less, with 1.5 eV or more for holes, were 0.5 eV too low on average. About a fifth of the library was added after this comparison: most of its magnets, ordered alloys and semimetals, every crystal of over 24 atoms, and those with Pr, Nd or a noble gas. Eleven electron barriers with those metals, seven of them Cr's, were then 0.77 eV off, or 0.43 without Cr on BN, which was 2.2 eV too low. Three more were stopped unfinished.", "properties": {"electron barrier": {"bar": "missed, with an error in a change of substrate of 0.63 eV, against a bar of 0.40 and 1.31 for predicting no change", "least_change_taken_as_resolved": "0.65 eV"}, "hole barrier": {"bar": "missed, with an error in a change of substrate of 0.80 eV, against a bar of 0.40 and 1.71 for predicting no change", "least_change_taken_as_resolved": "0.8 eV"}}, "failed": {"a barrier's change between two metals on one substrate": "an error of 0.44 eV, against a bar of 0.40 and 0.38 for predicting no change", "work of separation": "an error in a change of 1.04 J/m², against a bar of 0.45 and 0.54 for predicting no change"}}, "known_limit": "Against measurements of liquid metals on crystals with a gap, this method's works of separation did worse than predicting no change. They are those of ideal, clean faces, and can be many times the measured ones, above all on diamond, SiC and nitrides.", "warnings": ["Nothing tests how far the two crystals would react in time, or whether this interface could be grown. Other faces, endings or oxygen contents can give very different values."], "caution": "Some of these results are doubtful; see the notes after them.", "substrate": {"formula": "LaAlO3", "space_group": "Pm-3m", "lattice_lengths_A": [3.775, 3.775, 3.775], "face": "(110)", "cells_in_the_ending": 1, "outer_planes_before_relaxing": "O, LaAlO at 1.3 Å, O₂ at 2.7 Å (the cut goes through a plane of O₂, and leaves it partly filled, with O)", "on_the_relaxed_bare_face": "each element's outermost atom lies at a depth of 0.0 Å for O, 0.9 Å for La and 1.1 Å for Al", "hse06_gap_eV": 4.87, "r2scan_rvv10_gap_without_spin_orbit_coupling_eV": 4.0, "spin_orbit_coupling_included": true, "bare_ionisation_energy_eV": 7.39, "bare_electron_affinity_eV": 2.52}, "film": {"formula": "Hf2Ge", "space_group": "I4/mcm", "lattice_lengths_A": [6.576, 6.576, 5.258], "face": "(112)", "cells_in_the_ending": 1, "outer_planes_before_relaxing": "Hf, Hf₂Ge₂ at 0.7 Å, Hf at 1.4 Å, Hf at 2.3 Å", "on_the_relaxed_bare_face": "each element's outermost atom lies at a depth of 0.0 Å for Hf and 0.2 Å for Ge", "note": "The lattice lengths are the unstrained crystal's, and the bare levels the strained film's.", "bare_work_function_eV": 3.69}, "fit": "2 cells of Hf₂Ge(112) on 5 of LaAlO₃(110), with [11-1] along [1-10], in 100.8 Å² and 247 atoms; the film is strained by +1.5% and −0.1% in the plane and −0.2% along its normal", "values": {"electron_barrier_eV": 0.51, "hole_barrier_eV": 4.35, "work_of_separation_J_per_m2": 2.31, "shortest_distance_across_A": 2.01, "interface_dipole_eV": 0.65}, "standard_errors": {}, "definitions": {"electron_barrier_eV": "The substrate's conduction edge less the Fermi level.", "hole_barrier_eV": "The Fermi level less the substrate's valence edge.", "work_of_separation_J_per_m2": "The energy to part the interface into two relaxed slabs, with the film still strained.", "shortest_distance_across_A": "The shortest distance between an atom of the substrate and one of the film.", "interface_dipole_eV": "How far joining raises the film's levels against the substrate's, from where a common vacuum level puts them."}, "search": ["the learned potential PET-MAD, with D3's dispersion, relaxed 48 placings of 3 pairs of endings, and has a work of separation of 2.42 J/m² for this one", "LaAlO₃ ends, before relaxing and in one cell of its face, in O, LaAlO at 1.3 Å, O₂ at 2.7 Å (the cut goes through a plane of O₂, and leaves it partly filled, with O)", "Hf₂Ge ends, before relaxing and in one cell of its face, in Hf, Hf₂Ge₂ at 0.7 Å, Hf at 1.4 Å, Hf at 2.3 Å"], "other_endings": ["in the same DFT with Hf₂Ge ending in Hf₂Ge₂, Hf at 0.7 Å, Hf at 1.6 Å, Hf₂Ge₂ at 2.3 Å, which ranks 0.28 J/m² behind: electron barrier 0.42 eV, hole barrier 4.45 eV, dipole +0.84 eV and work of separation 2.16 J/m², with a bare work function of 3.78 eV for Hf₂Ge and Hf–O nearest across (its joined cell's furthest atom, of O, moved 0.54 Å)", "in the same DFT with Hf₂Ge ending in Hf, Hf at 0.9 Å, Hf₂Ge₂ at 1.6 Å, Hf at 2.3 Å, which ranks 0.46 J/m² behind: electron barrier 0.57 eV, hole barrier 4.30 eV, dipole +0.16 eV and work of separation 1.98 J/m², with a bare work function of 3.26 eV for Hf₂Ge and Hf–O nearest across (its joined cell's furthest atom, of Hf, moved 0.56 Å)"], "bonding": "shortest distance across 2.01 Å (Hf–O, the film's atom first); contacts within 1.17 times their covalent radii and 0.7 Å of both atoms' shortest: Hf–O 9.9 per nm² at 2.01–2.63 Å, Hf–Al 2.0 per nm² at 2.77 Å, Ge–La 6.0 per nm² at 3.11–3.70 Å", "structure": {"cell_A": [[0.0, 5.338, 0.0], [-18.874, 0.0, 0.0], [0.0, 0.0, 46.08]], "symbols": "O La Al O O O La Al O O O La Al O O O La Al O O O La Al O O O La Al O O O La Al O O O La Al O O O La Al O O O La Al O O O La Al O O O La Al O O O La Al O O O La Al O O O La Al O O O La Al O O O La Al O O O La Al O O O La Al O O O La Al O O O La Al O O O La Al O O O La Al O O O La Al O O O La Al O O O La Al O O O La Al O O O La Al O O O La Al O O O La Al O O O La Al O O O La Al O O O La Al O O O La Al O O O La Al O O Hf Hf Hf Ge Ge Hf Hf Hf Hf Ge Ge Hf Hf Hf Hf Ge Ge Hf Hf Hf Hf Ge Ge Hf Hf Hf Hf Ge Ge Hf Hf Hf Hf Ge Ge Hf Hf Hf Hf Ge Ge Hf Hf Hf Hf Ge Ge Hf Hf Hf Hf Ge Ge Hf Hf Hf Hf Ge Ge Hf Hf Hf Hf Ge Ge Hf Hf Hf Hf Ge Ge Hf", "substrate_atoms": 175, "positions_from_the_learned_potential_A": [[-13.21, 4.32, 7.1], [-15.1, 5.28, 8.07], [-13.21, 2.82, 8.18], [-15.1, 2.53, 8.0], [-13.21, 1.28, 9.31], [-13.21, 3.9, 9.63], [-15.1, 2.65, 10.81], [-13.21, 0.0, 10.79], [-15.1, 0.02, 10.79], [-13.21, 4.06, 12.2], [-13.21, 1.38, 12.08], [-15.1, 0.0, 13.46], [-13.21, 2.67, 13.46], [-15.1, 2.67, 13.46], [-13.21, 1.33, 14.8], [-13.21, 4.0, 14.8], [-15.1, 2.67, 16.13], [-13.21, 0.0, 16.13], [-15.1, 0.0, 16.13], [-13.21, 4.0, 17.47], [-13.21, 1.33, 17.47], [-15.1, 0.0, 18.8], [-13.21, 2.67, 18.8], [-15.1, 2.67, 18.8], [-13.23, 1.36, 20.19], [-13.23, 4.0, 20.15], [-15.09, 2.68, 21.38], [-13.19, 5.33, 21.47], [-15.09, 0.01, 21.49], [-13.21, 3.98, 22.78], [-13.18, 1.26, 22.94], [-15.09, 5.31, 24.06], [-13.33, 2.7, 24.05], [-15.16, 2.58, 23.98], [-13.52, 3.91, 25.48], [-9.44, 4.32, 7.1], [-11.32, 5.28, 8.07], [-9.44, 2.82, 8.18], [-11.32, 2.53, 8.0], [-9.44, 1.28, 9.31], [-9.44, 3.9, 9.63], [-11.33, 2.65, 10.81], [-9.44, 0.0, 10.79], [-11.32, 0.02, 10.79], [-9.44, 4.06, 12.2], [-9.44, 1.38, 12.08], [-11.32, 0.0, 13.46], [-9.44, 2.67, 13.46], [-11.32, 2.67, 13.46], [-9.44, 1.33, 14.8], [-9.44, 4.0, 14.8], [-11.32, 2.67, 16.13], [-9.44, 0.0, 16.13], [-11.32, 0.0, 16.13], [-9.44, 4.0, 17.47], [-9.44, 1.33, 17.47], [-11.32, 0.0, 18.8], [-9.44, 2.67, 18.8], [-11.32, 2.67, 18.8], [-9.41, 1.38, 20.25], [-9.4, 4.04, 20.13], [-11.32, 2.66, 21.42], [-9.47, 5.31, 21.54], [-11.34, 0.0, 21.43], [-9.57, 3.82, 22.71], [-9.62, 1.17, 23.08], [-11.34, 5.26, 24.32], [-9.43, 2.67, 24.14], [-11.48, 2.64, 24.46], [-9.32, 4.12, 25.21], [-5.66, 4.32, 7.1], [-7.55, 5.28, 8.07], [-5.66, 2.82, 8.18], [-7.55, 2.53, 8.0], [-5.66, 1.28, 9.31], [-5.66, 3.9, 9.63], [-7.55, 2.65, 10.81], [-5.66, 0.0, 10.79], [-7.55, 0.02, 10.79], [-5.66, 4.06, 12.2], [-5.66, 1.38, 12.08], [-7.55, 0.0, 13.46], [-5.66, 2.67, 13.46], [-7.55, 2.67, 13.46], [-5.66, 1.33, 14.8], [-5.66, 4.0, 14.8], [-7.55, 2.67, 16.13], [-5.66, 0.0, 16.13], [-7.55, 0.0, 16.13], [-5.66, 4.0, 17.47], [-5.66, 1.33, 17.47], [-7.55, 0.0, 18.8], [-5.66, 2.67, 18.8], [-7.55, 2.67, 18.8], [-5.68, 1.38, 20.26], [-5.7, 4.04, 20.13], [-7.55, 2.7, 21.43], [-5.63, 5.31, 21.54], [-7.55, 0.01, 21.68], [-5.53, 3.82, 22.71], [-5.47, 1.17, 23.08], [-7.55, 0.05, 24.27], [-5.67, 2.67, 24.14], [-7.55, 2.49, 24.0], [-5.78, 4.12, 25.21], [-1.89, 4.32, 7.1], [-3.77, 5.28, 8.07], [-1.89, 2.82, 8.18], [-3.77, 2.53, 8.0], [-1.89, 1.28, 9.31], [-1.89, 3.9, 9.63], [-3.78, 2.65, 10.81], [-1.89, 0.0, 10.79], [-3.77, 0.02, 10.79], [-1.89, 4.06, 12.2], [-1.89, 1.38, 12.08], [-3.77, 0.0, 13.46], [-1.89, 2.67, 13.46], [-3.77, 2.67, 13.46], [-1.89, 1.33, 14.8], [-1.89, 4.0, 14.8], [-3.77, 2.67, 16.13], [-1.89, 0.0, 16.13], [-3.77, 0.0, 16.13], [-1.89, 4.0, 17.47], [-1.89, 1.33, 17.47], [-3.77, 0.0, 18.8], [-1.89, 2.67, 18.8], [-3.77, 2.67, 18.8], [-1.87, 1.36, 20.19], [-1.87, 4.0, 20.14], [-3.78, 2.65, 21.42], [-1.91, 5.33, 21.47], [-3.76, 5.33, 21.43], [-1.88, 3.97, 22.78], [-1.92, 1.25, 22.95], [-3.76, 5.26, 24.33], [-1.76, 2.7, 24.05], [-3.61, 2.65, 24.47], [-1.57, 3.9, 25.48], [-16.99, 4.32, 7.1], [-18.87, 5.28, 8.07], [-16.99, 2.82, 8.18], [-18.87, 2.53, 8.0], [-16.99, 1.28, 9.31], [-16.99, 3.9, 9.63], [-0.0, 2.65, 10.81], [-16.99, 0.0, 10.79], [-18.87, 0.02, 10.79], [-16.98, 4.06, 12.2], [-16.99, 1.38, 12.08], [0.0, 0.0, 13.46], [-16.99, 2.67, 13.46], [0.0, 2.67, 13.46], [-16.99, 1.33, 14.8], [-16.99, 4.0, 14.8], [0.0, 2.67, 16.13], [-16.99, 0.0, 16.13], [0.0, 0.0, 16.13], [-16.99, 4.0, 17.47], [-16.99, 1.33, 17.47], [0.0, 0.0, 18.8], [-16.99, 2.67, 18.8], [0.0, 2.67, 18.8], [-16.98, 1.37, 20.2], [-16.99, 4.02, 20.14], [-0.01, 2.68, 21.38], [-16.99, 0.01, 21.47], [-0.01, 0.02, 21.49], [-16.99, 4.0, 22.76], [-16.98, 1.22, 22.95], [-0.01, 5.31, 24.06], [-16.98, 2.73, 24.03], [-18.81, 2.56, 23.98], [-16.99, 3.92, 25.49], [-16.98, 4.17, 38.98], [-1.24, 2.81, 38.41], [-4.42, 2.81, 38.41], [-0.46, 0.12, 38.64], [-5.2, 0.12, 38.64], [-16.99, 1.56, 37.67], [-2.83, 5.33, 37.13], [-15.53, 4.03, 36.22], [-18.44, 4.04, 36.22], [-5.17, 1.34, 36.21], [-0.49, 1.34, 36.21], [-2.83, 2.79, 35.58], [-16.99, 1.28, 34.61], [-1.38, 0.01, 33.94], [-4.28, 0.0, 33.95], [-0.47, 2.68, 33.95], [-5.19, 2.67, 33.94], [-16.99, 4.09, 33.23], [-2.83, 2.56, 32.37], [-15.53, 1.3, 31.66], [-18.44, 1.3, 31.66], [-5.19, 3.97, 31.66], [-0.47, 3.97, 31.66], [-2.82, 0.03, 31.01], [-16.98, 3.85, 29.99], [-1.37, 2.58, 29.38], [-4.28, 2.58, 29.41], [-0.47, 5.27, 29.36], [-5.19, 5.29, 29.44], [-16.99, 1.3, 28.59], [-2.88, 5.2, 27.95], [-15.42, 3.81, 27.1], [-18.55, 3.82, 27.1], [-5.26, 1.28, 26.9], [-0.49, 1.18, 26.95], [-2.84, 2.61, 26.65], [-7.55, 4.17, 38.98], [-10.68, 2.81, 38.41], [-13.86, 2.81, 38.41], [-9.9, 0.12, 38.64], [-14.64, 0.12, 38.64], [-7.55, 1.56, 37.67], [-12.27, 5.33, 37.13], [-6.09, 4.03, 36.22], [-9.0, 4.04, 36.22], [-14.61, 1.34, 36.21], [-9.92, 1.34, 36.21], [-12.27, 2.79, 35.58], [-7.55, 1.28, 34.61], [-10.81, 0.01, 33.94], [-13.72, 0.0, 33.95], [-9.91, 2.68, 33.95], [-14.63, 2.67, 33.94], [-7.55, 4.09, 33.23], [-12.27, 2.56, 32.37], [-6.1, 1.3, 31.66], [-9.0, 1.3, 31.66], [-14.63, 3.97, 31.66], [-9.91, 3.97, 31.66], [-12.28, 0.03, 31.0], [-7.55, 3.84, 30.08], [-10.81, 2.58, 29.4], [-13.73, 2.58, 29.38], [-9.9, 5.29, 29.44], [-14.63, 5.27, 29.36], [-7.55, 1.28, 28.55], [-12.22, 5.2, 27.94], [-5.97, 3.92, 27.21], [-9.12, 3.92, 27.21], [-14.61, 1.18, 26.95], [-9.83, 1.28, 26.89], [-12.25, 2.6, 26.65]], "relaxed_positions_A": [[-13.21, 4.32, 7.1], [-15.1, 5.28, 8.07], [-13.21, 2.82, 8.18], [-15.1, 2.53, 8.0], [-13.21, 1.28, 9.31], [-13.21, 3.9, 9.63], [-15.1, 2.65, 10.81], [-13.21, 0.0, 10.79], [-15.1, 0.02, 10.79], [-13.21, 4.06, 12.2], [-13.21, 1.38, 12.08], [-15.1, 0.0, 13.46], [-13.21, 2.67, 13.46], [-15.1, 2.67, 13.46], [-13.21, 1.33, 14.8], [-13.21, 4.0, 14.8], [-15.1, 2.67, 16.13], [-13.21, 0.0, 16.13], [-15.1, 0.0, 16.13], [-13.21, 4.0, 17.47], [-13.21, 1.33, 17.47], [-15.1, 0.0, 18.8], [-13.21, 2.67, 18.8], [-15.1, 2.67, 18.8], [-13.23, 1.34, 20.14], [-13.25, 4.0, 20.13], [-15.09, 2.68, 21.43], [-13.19, 5.34, 21.46], [-15.1, 0.04, 21.48], [-13.2, 4.02, 22.79], [-13.17, 1.32, 22.84], [-15.02, 5.37, 24.15], [-13.3, 2.71, 24.04], [-15.14, 2.65, 23.98], [-13.39, 3.92, 25.5], [-9.44, 4.32, 7.1], [-11.32, 5.28, 8.07], [-9.44, 2.82, 8.18], [-11.32, 2.53, 8.0], [-9.44, 1.28, 9.31], [-9.44, 3.9, 9.63], [-11.33, 2.65, 10.81], [-9.44, 0.0, 10.79], [-11.32, 0.02, 10.79], [-9.44, 4.06, 12.2], [-9.44, 1.38, 12.08], [-11.32, 0.0, 13.46], [-9.44, 2.67, 13.46], [-11.32, 2.67, 13.46], [-9.44, 1.33, 14.8], [-9.44, 4.0, 14.8], [-11.32, 2.67, 16.13], [-9.44, 0.0, 16.13], [-11.32, 0.0, 16.13], [-9.44, 4.0, 17.47], [-9.44, 1.33, 17.47], [-11.32, 0.0, 18.8], [-9.44, 2.67, 18.8], [-11.32, 2.67, 18.8], [-9.42, 1.4, 20.23], [-9.39, 4.08, 20.08], [-11.33, 2.64, 21.47], [-9.46, 5.31, 21.52], [-11.34, -0.01, 21.37], [-9.53, 3.82, 22.65], [-9.61, 1.17, 23.02], [-11.35, 5.29, 24.36], [-9.45, 2.69, 24.09], [-11.4, 2.67, 24.35], [-9.3, 4.09, 25.2], [-5.66, 4.32, 7.1], [-7.55, 5.28, 8.07], [-5.66, 2.82, 8.18], [-7.55, 2.53, 8.0], [-5.66, 1.28, 9.31], [-5.66, 3.9, 9.63], [-7.55, 2.65, 10.81], [-5.66, 0.0, 10.79], [-7.55, 0.02, 10.79], [-5.66, 4.06, 12.2], [-5.66, 1.38, 12.08], [-7.55, 0.0, 13.46], [-5.66, 2.67, 13.46], [-7.55, 2.67, 13.46], [-5.66, 1.33, 14.8], [-5.66, 4.0, 14.8], [-7.55, 2.67, 16.13], [-5.66, 0.0, 16.13], [-7.55, 0.0, 16.13], [-5.66, 4.0, 17.47], [-5.66, 1.33, 17.47], [-7.55, 0.0, 18.8], [-5.66, 2.67, 18.8], [-7.55, 2.67, 18.8], [-5.68, 1.39, 20.23], [-5.71, 4.07, 20.08], [-7.55, 2.69, 21.45], [-5.64, 5.31, 21.52], [-7.55, 0.03, 21.62], [-5.56, 3.82, 22.66], [-5.49, 1.18, 23.02], [-7.55, 0.09, 24.29], [-5.65, 2.68, 24.09], [-7.55, 2.49, 23.96], [-5.8, 4.09, 25.21], [-1.89, 4.32, 7.1], [-3.77, 5.28, 8.07], [-1.89, 2.82, 8.18], [-3.77, 2.53, 8.0], [-1.89, 1.28, 9.31], [-1.89, 3.9, 9.63], [-3.78, 2.65, 10.81], [-1.89, 0.0, 10.79], [-3.77, 0.02, 10.79], [-1.89, 4.06, 12.2], [-1.89, 1.38, 12.08], [-3.77, 0.0, 13.46], [-1.89, 2.67, 13.46], [-3.77, 2.67, 13.46], [-1.89, 1.33, 14.8], [-1.89, 4.0, 14.8], [-3.77, 2.67, 16.13], [-1.89, 0.0, 16.13], [-3.77, 0.0, 16.13], [-1.89, 4.0, 17.47], [-1.89, 1.33, 17.47], [-3.77, 0.0, 18.8], [-1.89, 2.67, 18.8], [-3.77, 2.67, 18.8], [-1.87, 1.34, 20.14], [-1.85, 4.01, 20.13], [-3.77, 2.64, 21.47], [-1.91, 5.34, 21.47], [-3.76, 5.32, 21.37], [-1.9, 4.01, 22.78], [-1.94, 1.31, 22.85], [-3.76, 5.28, 24.36], [-1.8, 2.71, 24.04], [-3.7, 2.67, 24.36], [-1.7, 3.92, 25.5], [-16.99, 4.32, 7.1], [-18.87, 5.28, 8.07], [-16.99, 2.82, 8.18], [-18.87, 2.53, 8.0], [-16.99, 1.28, 9.31], [-16.99, 3.9, 9.63], [-0.0, 2.65, 10.81], [-16.99, 0.0, 10.79], [-18.87, 0.02, 10.79], [-16.98, 4.06, 12.2], [-16.99, 1.38, 12.08], [0.0, 0.0, 13.46], [-16.99, 2.67, 13.46], [0.0, 2.67, 13.46], [-16.99, 1.33, 14.8], [-16.99, 4.0, 14.8], [0.0, 2.67, 16.13], [-16.99, 0.0, 16.13], [0.0, 0.0, 16.13], [-16.99, 4.0, 17.47], [-16.99, 1.33, 17.47], [0.0, 0.0, 18.8], [-16.99, 2.67, 18.8], [0.0, 2.67, 18.8], [-16.99, 1.41, 20.22], [-16.99, 4.07, 20.09], [-0.01, 2.69, 21.43], [-16.99, 0.01, 21.5], [-0.0, 0.05, 21.48], [-16.99, 3.95, 22.69], [-16.98, 1.19, 23.05], [-0.08, 5.38, 24.16], [-16.99, 2.78, 24.03], [-18.83, 2.63, 23.98], [-16.99, 3.91, 25.52], [-16.99, 4.08, 39.01], [-1.25, 2.72, 38.44], [-4.43, 2.72, 38.44], [-0.47, 0.02, 38.68], [-5.21, 0.02, 38.67], [-16.99, 1.47, 37.71], [-2.84, 5.24, 37.16], [-15.54, 3.94, 36.26], [-18.45, 3.95, 36.26], [-5.18, 1.25, 36.24], [-0.5, 1.25, 36.24], [-2.84, 2.7, 35.61], [-17.0, 1.19, 34.64], [-1.38, -0.09, 33.98], [-4.29, -0.09, 33.98], [-0.48, 2.59, 33.98], [-5.2, 2.58, 33.98], [-17.0, 3.99, 33.27], [-2.84, 2.47, 32.41], [-15.54, 1.21, 31.69], [-18.45, 1.2, 31.7], [-5.2, 3.88, 31.69], [-0.48, 3.88, 31.69], [-2.83, -0.06, 31.0], [-16.99, 3.78, 30.03], [-1.37, 2.51, 29.41], [-4.3, 2.5, 29.43], [-0.47, 5.2, 29.4], [-5.18, 5.19, 29.45], [-16.99, 1.24, 28.66], [-2.84, 5.11, 27.92], [-15.44, 3.78, 27.14], [-18.55, 3.78, 27.14], [-5.25, 1.21, 26.94], [-0.49, 1.15, 27.04], [-2.84, 2.52, 26.6], [-7.56, 4.08, 39.01], [-10.68, 2.72, 38.44], [-13.87, 2.72, 38.44], [-9.9, 0.02, 38.68], [-14.64, 0.02, 38.67], [-7.56, 1.47, 37.71], [-12.28, 5.24, 37.16], [-6.1, 3.94, 36.26], [-9.01, 3.95, 36.26], [-14.62, 1.25, 36.24], [-9.93, 1.25, 36.24], [-12.28, 2.7, 35.61], [-7.56, 1.19, 34.64], [-10.82, -0.09, 33.98], [-13.73, -0.09, 33.98], [-9.92, 2.59, 33.98], [-14.64, 2.58, 33.98], [-7.56, 3.99, 33.27], [-12.28, 2.47, 32.41], [-6.1, 1.21, 31.69], [-9.01, 1.2, 31.7], [-14.64, 3.88, 31.69], [-9.92, 3.88, 31.69], [-12.28, -0.06, 31.0], [-7.56, 3.74, 30.1], [-10.82, 2.5, 29.43], [-13.74, 2.51, 29.41], [-9.93, 5.19, 29.45], [-14.64, 5.2, 29.4], [-7.56, 1.18, 28.6], [-12.28, 5.11, 27.92], [-5.98, 3.85, 27.19], [-9.13, 3.85, 27.19], [-14.63, 1.15, 27.03], [-9.87, 1.21, 26.95], [-12.26, 2.52, 26.61]], "largest_force_eV_per_A": 0.062}, "notes_on_the_results": {"warnings": ["LaAlO₃'s bare levels, and so the dipole, are those of its partly filled plane, and may be far from a real surface's. So may the line-up, where the crystals hardly bond."]}, "run_times": ["structure search with the learned potential PET-MAD and D3 (247 atoms): 960 s on 16 vCPUs (AMD EPYC).", "r²SCAN+rVV10 potentials and edges of a bulk crystal in our DFT code (5 atoms): 4 s on 16 vCPUs (AMD EPYC).", "HSE06 band edges of a bulk crystal in our DFT code (5 atoms): 5 s on 16 vCPUs (AMD EPYC).", "r²SCAN+rVV10 relaxation of a slab in our DFT code, 7 runs (72 to 247 atoms): 187 to 3,883 s each on 16 vCPUs (AMD EPYC).", "r²SCAN+rVV10 single point of a slab in our DFT code, 3 runs (247 atoms): 421 to 598 s each on 60 vCPUs (Intel Xeon).", "r²SCAN+rVV10 single point of a slab in our DFT code, 4 runs (72 to 175 atoms): 126 to 214 s each on 16 vCPUs (AMD EPYC)."]}